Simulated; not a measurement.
{"formula": "ScMn6As4", "space_group": "P-6m2", "property": "a calculation that gave no result", "of": {"calculation": "magnetocrystalline anisotropy", "settings": {"functional": "r2SCAN", "self-consistent": false}}, "method": {"name": "magnetocrystalline anisotropy, for the crystal as relaxed in r²SCAN", "program": "dft"}, "notes": ["The remaining notes are on the crystal's structure and ground state.", "r²SCAN can give a metal moments that are too large, or that the real one lacks, and can choose the wrong order.", "r²SCAN's large moments on Mn made several metals' volumes over 5% too large in our tests."], "caution": "The crystal's structure or ground state is in some doubt; see the notes after the results.", "structure": {"cell": {"a": 7.456, "c": 3.704}, "sites": [["Sc", "1a", 0, 0, 0], ["Mn", "3j", 0.5372, 0.4628, 0], ["Mn", "3k", 0.2021, 0.7979, 0.5], ["As", "1c", "1/3", "2/3", 0], ["As", "3k", 0.8273, 0.1727, 0.5]], "relaxed_in": "r²SCAN", "starting_structure": "a guess, made by putting other elements into a known structure and scaling its cell"}, "ground_state": {"method": "r²SCAN", "program": "dft", "energy_above_hull_meV_per_atom": 59, "magnetic_order": "ferrimagnetic"}, "notes_on_the_results": {"notes": ["The anisotropy is not settled, since the spins' response to spin–orbit coupling comes out unstable. An unstable response may be the method's fault, or the calculated collinear order may be no minimum.", "The remaining notes are on the crystal's structure and ground state.", "A non-collinear magnetic order, of which none was calculated, is likely to be lower.", "In its magnetic order, a distortion strains the crystal by up to 0.2% and shifts atoms by up to 0.09 Å, which is averaged out in the structure that is given."]}, "run_times": {"this_calculation": ["r²SCAN single point with force-theorem magnetic anisotropy, stopped by an error, 3 runs (11 atoms, 250 k-points, spin-polarised): 2.6 to 3.8 min each on 16 vCPUs (Intel Xeon), summing to 10 min."]}}